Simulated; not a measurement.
{"material": "amorphous Si₈₀Sc₂₀ oxynitride with 22% N", "family": "silicate, aluminate and oxynitride glasses", "design": {"Al": 0, "Mg": 0, "Sr": 0, "La": 0, "Y": 0, "Sc": 20, "Ta": 0, "Ti": 0, "nitrogen": 22}, "nominal_atomic_percent": {"Si": 29.5, "Sc": 7.38, "O": 49.24, "N": 13.89}, "method": "One small cell of this glass, which a learned potential quenched from the melt. r²SCAN in the DFT code relaxed the atoms without spin, in a cell whose volume the potential had set, and HSE06 was run on the result. A gap lies between a cell's highest filled and lowest empty levels at Γ, so tail and defect states count. The formation energy is from the elements' crystals and O₂ and N₂ molecules, with no correction. The quench is many orders of magnitude faster than any real melt's, and the glass has no hydrogen or pores, so a deposited film may be denser or lighter. This composition may crystallise, unmix or lose nitrogen when it is really melted.", "check_against_measurements": "None of these values has been checked against measurements.", "atoms_in_the_cell": {"N": 10, "O": 38, "Sc": 6, "Si": 22}, "shows_crystalline_order": false, "formation_energy_ev_per_atom": -2.597, "r2scan_gap_ev": 4.04, "hse06_gap_ev": 5.121, "relaxation": {"converged": true, "steps": 9, "energy_change_ev": -0.106, "largest_force_left_ev_per_angstrom": 0.073}, "structure_from_the_learned_potential": {"cubic_cell_side_angstrom": 10.043, "positions_angstrom": {"N": [[8.325, 6.043, 0.734], [5.676, 5.503, 9.894], [9.772, 9.499, 3.473], [1.079, 5.579, 0.227], [8.433, 4.086, 5.864], [4.948, 7.967, 4.6], [5.92, 6.529, 2.366], [1.32, 6.965, 2.823], [3.108, 2.013, 1.353], [9.779, 7.491, 8.522]], "O": [[1.654, 3.808, 5.429], [1.087, 9.962, 8.862], [7.935, 8.245, 2.065], [2.169, 4.496, 2.482], [6.351, 2.331, 6.146], [4.556, 2.879, 8.842], [0.267, 8.235, 0.801], [7.514, 3.424, 0.523], [8.546, 2.405, 8.073], [1.956, 3.013, 9.263], [8.575, 9.793, 9.435], [4.781, 0.089, 1.308], [2.847, 5.214, 8.179], [0.993, 6.689, 6.045], [6.022, 0.403, 8.946], [8.059, 0.925, 1.741], [8.383, 5.91, 3.533], [7.659, 4.857, 8.337], [3.13, 8.65, 6.724], [8.438, 6.799, 6.097], [4.983, 8.091, 9.961], [0.181, 4.498, 8.016], [2.245, 9.586, 2.282], [3.828, 5.644, 4.256], [3.22, 1.773, 6.428], [3.566, 0.551, 9.075], [4.386, 0.475, 3.701], [8.665, 1.283, 5.264], [5.095, 6.952, 7.183], [5.398, 9.72, 6.133], [6.976, 9.8, 3.88], [0.399, 2.636, 2.125], [1.117, 1.002, 5.513], [6.318, 5.625, 4.952], [3.464, 6.446, 1.191], [9.885, 9.057, 6.278], [7.386, 2.961, 3.729], [2.509, 2.151, 3.707]], "Sc": [[7.694, 1.42, 9.562], [1.902, 5.668, 4.625], [4.78, 5.203, 8.059], [5.105, 1.483, 7.297], [8.497, 2.849, 2.196], [2.084, 0.112, 7.24]], "Si": [[4.871, 9.699, 9.816], [0.952, 8.576, 2.48], [4.582, 8.156, 6.287], [2.01, 5.931, 1.661], [9.796, 0.151, 5.082], [9.937, 9.033, 9.316], [7.651, 6.662, 2.236], [8.162, 9.685, 2.745], [9.811, 7.428, 6.749], [9.798, 6.634, 10.04], [5.214, 6.391, 3.989], [1.558, 4.585, 8.885], [1.966, 2.874, 2.329], [8.775, 3.91, 7.558], [7.251, 4.935, 9.923], [3.551, 0.567, 2.277], [5.483, 9.567, 4.431], [5.024, 6.682, 0.847], [2.159, 2.315, 5.286], [7.93, 5.585, 5.124], [3.319, 2.201, 9.686], [7.675, 2.617, 5.273]]}}, "structure_relaxed_by_dft": {"cubic_cell_side_angstrom": 10.043, "positions_angstrom": {"N": [[8.323, 6.037, 0.743], [5.667, 5.512, 9.89], [9.763, 9.496, 3.47], [1.081, 5.583, 0.235], [8.442, 4.083, 5.88], [4.986, 7.96, 4.617], [5.913, 6.541, 2.371], [1.324, 6.972, 2.827], [3.098, 2.056, 1.317], [9.777, 7.465, 8.513]], "O": [[1.635, 3.727, 5.343], [1.083, 9.938, 8.856], [7.935, 8.244, 2.066], [2.196, 4.508, 2.484], [6.371, 2.338, 6.173], [4.525, 2.925, 8.778], [0.243, 8.226, 0.788], [7.505, 3.413, 0.507], [8.598, 2.411, 8.09], [1.945, 3.038, 9.263], [8.564, 9.757, 9.408], [4.724, 0.117, 1.357], [2.857, 5.25, 8.196], [0.992, 6.664, 6.028], [5.999, 0.462, 9.002], [8.074, 0.909, 1.725], [8.375, 5.923, 3.543], [7.659, 4.851, 8.347], [3.157, 8.648, 6.749], [8.428, 6.782, 6.099], [4.976, 8.131, 9.981], [0.198, 4.535, 8.003], [2.224, 9.608, 2.304], [3.817, 5.651, 4.281], [3.235, 1.743, 6.373], [3.56, 0.591, 9.066], [4.378, 0.473, 3.744], [8.68, 1.264, 5.294], [5.133, 6.957, 7.2], [5.416, 9.727, 6.14], [6.969, 9.821, 3.86], [0.377, 2.705, 2.123], [1.147, 0.939, 5.492], [6.305, 5.598, 4.953], [3.466, 6.442, 1.18], [9.885, 9.029, 6.285], [7.395, 2.953, 3.752], [2.501, 2.053, 3.623]], "Sc": [[7.734, 1.404, 9.567], [1.893, 5.623, 4.622], [4.784, 5.209, 8.061], [5.096, 1.492, 7.291], [8.472, 2.847, 2.191], [2.098, 0.087, 7.241]], "Si": [[4.843, 9.74, 9.863], [0.952, 8.578, 2.484], [4.626, 8.161, 6.303], [2.015, 5.941, 1.664], [9.804, 0.124, 5.087], [9.933, 9.014, 9.292], [7.646, 6.66, 2.243], [8.156, 9.681, 2.745], [9.807, 7.393, 6.738], [9.796, 6.632, 0.005], [5.209, 6.386, 3.998], [1.566, 4.608, 8.883], [1.947, 2.904, 2.291], [8.79, 3.923, 7.576], [7.246, 4.932, 9.929], [3.504, 0.65, 2.342], [5.488, 9.565, 4.439], [5.02, 6.698, 0.845], [2.174, 2.251, 5.228], [7.915, 5.575, 5.125], [3.316, 2.232, 9.654], [7.701, 2.611, 5.288]]}}, "run_times": ["a learned potential's quench at 7 K/ps in LAMMPS, 4 melts to a run, 4 runs (399 to 401 atoms): 3,797 to 4,930 s each on 4 vCPUs (AMD EPYC).", "a learned potential's quench of 6 small cells in LAMMPS (84 atoms): 305 s on 4 vCPUs (AMD EPYC).", "r²SCAN relaxation, 6 runs (76 to 84 atoms): 24 to 64 s each on 16 vCPUs (AMD EPYC, Intel Xeon).", "r²SCAN single point, 6 runs (76 to 84 atoms): 6 to 14 s each on 16 vCPUs (AMD EPYC, Intel Xeon).", "HSE06 single point, 6 runs (76 to 84 atoms): 14 to 35 s each on 16 vCPUs (AMD EPYC, Intel Xeon)."]}